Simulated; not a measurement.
{"title": "Diffusion of Re through ZrB₂, as an interstitial", "series": ["Guests in ZrB₂, between the sites", "Re in conducting borides, oxides and phosphides, between the sites"], "method": "Plane-wave PAW DFT in our DFT code, in a neutral periodic cell of the ideal crystal, of fixed size, at 0 K, with no zero-point energy or spin–orbit coupling. The learned potential PET-OMat-S 1.0 proposed starting structures, and gives none of the values. r²SCAN relaxed them with quicker settings: a 2×2×2 k-mesh, a smearing of 0.2 eV, coarser grids, larger cores for a host's late metals, and plane waves that fade out around 390 eV. r²SCAN's energies are single points at those structures, on a 5×5×5 mesh (interpolated from a coarser one) with that cutoff at 450 eV and a search for lower electronic and magnetic states, and are extrapolated from a smearing of 0.1 eV to none. PBEsol, RPBE and optB86b-vdW gave single points on the coarse mesh, with spin only where r²SCAN has moments and with those structures stretched to each one's own lattice, and take r²SCAN's correction for the mesh.", "search": "The potential found 19 forms and tried 109 paths between them. r²SCAN then made 33 relaxations, screened the saddles that could matter by single points, and made 27 climbing-image elastic bands, from bent starts. No saddle's vibrations were calculated. The search lets the guest push out a host atom that stays near, but adds no other defect to the ideal crystal. This is diffusion through the perfect lattice, while in a real film grain boundaries are often much faster.", "definitions": "The migration barrier is the highest saddle of the lowest path found on which the guest can travel without end, over the defect's lowest form. The highest saddle over the guest's own element is the solution energy plus the barrier. The guest comes from hexagonal close-packed Re. A relaxation volume is by how much the defect would swell the crystal at a fixed shape (which the bulk modulus also assumes), and directions are on the conventional cell's three axes.", "known_errors": "Interstitials' barriers in compounds haven't been checked against measurements. In tests, a final mesh 1.6 times as dense moved 9 barriers by 0.01 eV on average (0.4% of their size, and 0.03 eV at most), and 21 vacancies' formation energies by 0.03 eV on average (1.4% of their size, and 0.13 eV at most). Cells of twice the size moved 14 barriers by 0.09 eV on average (3.0% of their size, and 0.39 eV at most), and 12 vacancies' formation energies by 0.07 eV on average (2.3% of their size, and 0.29 eV at most). VASP in our DFT code's place moved 7 barriers by 0.01 eV on average (0.3% of their size, and 0.02 eV at most), and 4 vacancies' formation energies by 0.01 eV on average (0.3% of their size, and 0.02 eV at most). The search can miss a lower path or form. Of 53 routes that a test searched again, twice as hard and with other potentials, 4 ended with a saddle or a resting form over 0.1 eV lower, and 2 with one that much higher, by up to 23% of the barrier. ", "host": {"name": "ZrB₂", "structure": "AlB₂ type", "space_group": "P6/mmm (191)", "r²SCAN lattice constants, Å": [3.168, 3.168, 3.551], "r²SCAN bulk modulus, GPa": 243, "supercell": "192 sites, at least 12.67 Å from their images", "formation energy, eV per atom": {"r²SCAN": -1.07, "PBEsol": -1.08, "RPBE": -1.0, "optB86b-vdW": -1.05}, "r²SCAN mean Bader charges, e": {"Zr": 1.65, "B": -0.83}, "r²SCAN chemical potentials, in eV from the pure elements'": {"Zr-rich": {"Zr": 0.0, "B": -1.6}, "B-rich": {"Zr": -3.2, "B": 0.0}}}, "values": {"migration barrier, eV": {"r²SCAN": 2.85, "PBEsol": 2.68, "RPBE": 2.76, "optB86b-vdW": 2.77}, "solution energy, eV": {"r²SCAN": 10.88, "PBEsol": 11.17, "RPBE": 10.56, "optB86b-vdW": 10.84}, "highest saddle over the guest's own element, eV": {"r²SCAN": 13.73, "PBEsol": 13.86, "RPBE": 13.31, "optB86b-vdW": 13.61}, "directions": "That barrier is for travel within the (0 0 1) plane or any equivalent.", "migration barrier in all three dimensions, eV": {"r²SCAN": 3.04, "PBEsol": 2.91, "RPBE": 2.95, "optB86b-vdW": 2.97}, "with the guest never resting on a host atom's site": {"lowest such form over the lowest of all, eV": {"r²SCAN": 1.41, "PBEsol": 1.28, "RPBE": 1.39, "optB86b-vdW": 1.43}, "migration barrier from that form, eV": {"r²SCAN": 1.57, "PBEsol": 1.4, "RPBE": 1.56, "optB86b-vdW": 1.39}}, "agreement": "r²SCAN, PBEsol, RPBE and optB86b-vdW put the migration barrier from 2.68 to 2.85 eV, a spread of 6% of r²SCAN's value."}, "rates": {"about": "Each is log₁₀ of a rate in s⁻¹, as ν exp(−E/kT) with that functional's energy. ν is 6.3 THz, the frequency in a sine-shaped well of the limiting hop's r²SCAN height, length and mass. That leaves out the entropy and the number of equivalent hops, which can add two or more decades, and an error of 0.1 eV is 0.75 decades at 400 °C.", "one interstitial's passages over the highest saddle": {"100 °C": {"r²SCAN": -25.7, "PBEsol": -23.4, "RPBE": -24.4, "optB86b-vdW": -24.6}, "400 °C": {"r²SCAN": -8.5, "PBEsol": -7.3, "RPBE": -7.8, "optB86b-vdW": -7.9}, "800 °C": {"r²SCAN": -0.6, "PBEsol": 0.2, "RPBE": -0.1, "optB86b-vdW": -0.2}}}, "the lowest form, in r²SCAN": {"form": "The guest is on a site of B, 0.07 Å from its centre. Empty or shared site: B (1.8 Å from the guest). An atom of B (2.0 Å from the guest) lies off the sites, 1.5 Å from an atom of B. An atom of B (2.0 Å from the guest) lies off the sites, 1.5 Å from an atom of B.", "guest's nearest atoms' distances, Å": {"B": [2.03, 2.03, 2.08, 2.08]}, "guest's moment, μB": 0.0, "relaxation volume, Å³": 31.1, "atoms around the guest (x y z from it, Å)": "B 2.01 -0.29 0.00; B 1.26 -1.59 0.00; B -1.81 -1.02 0.00; B -0.02 2.08 0.00; Zr -1.67 0.96 -1.84; Zr -1.67 0.96 1.84; Zr -0.13 -1.90 -1.89; Zr 1.58 1.06 -1.89; Zr -0.13 -1.90 1.89; Zr 1.58 1.06 1.89; B -3.26 0.00 0.00; B -1.63 2.82 0.00; B -1.71 -2.79 0.00; B 1.56 2.88 0.00; B 3.43 0.25 0.00; B 1.50 -3.09 0.00"}, "the highest saddle, in r²SCAN": {"on a hop in which": "an atom of B moves 1.47 Å and the guest moves 1.25 Å", "guest's nearest atoms' distances, Å": {"B": [1.98, 1.98, 2.01, 2.54], "Zr": [2.38, 2.52]}, "guest's moment, μB": 0.0, "relaxation volume, Å³": 30.8, "atoms around the guest (x y z from it, Å)": "B -1.82 0.71 0.29; B -0.71 -1.83 -0.29; B 1.21 1.57 -0.31; Zr 1.16 -0.63 1.98; Zr 1.10 -0.55 -2.20; B 0.99 -2.33 -0.19; B 2.57 0.40 -0.19; Zr -0.54 2.24 1.62; Zr -2.14 -0.73 1.83; B 2.56 -1.41 -0.18; Zr -2.13 -0.51 -1.97; Zr -0.54 2.24 -1.99; B -2.47 1.69 -0.61; B -2.22 -2.49 -0.18; B 1.07 3.24 -0.20"}, "path": {"about": "Energies here are r²SCAN's with the quicker settings, over form A, which is the lowest with the final ones. These hops can be repeated without end, and each round advances the guest by 3.17 Å along [0 1 0] on average.", "forms": {"A": {"energy, eV": 0.0, "form": "The guest is on a site of B, 0.07 Å from its centre. Empty or shared site: B (1.8 Å from the guest). An atom of B (2.0 Å from the guest) lies off the sites, 1.5 Å from an atom of B. An atom of B (2.0 Å from the guest) lies off the sites, 1.5 Å from an atom of B."}, "B": {"energy, eV": 0.29, "form": "The guest is on a site of B, 0.15 Å from its centre. Empty or shared site: B (1.7 Å from the guest). An atom of B (2.0 Å from the guest) lies off the sites, 1.57 Å from an atom of B. An atom of B (2.0 Å from the guest) lies off the sites, 1.57 Å from an atom of B."}, "C": {"energy, eV": 1.81, "form": "The guest lies off the sites, 1.11 Å from the nearest. Empty or shared site: B (1.1 Å from the guest). An atom of B (1.9 Å from the guest) lies off the sites, 1.49 Å from an atom of B."}, "D": {"energy, eV": 1.96, "form": "The guest lies off the sites, 1.19 Å from the nearest. Empty or shared site: Zr (1.2 Å from the guest). An atom of Zr lies off the sites, 2.12 Å from the guest."}, "E": {"energy, eV": 0.38, "form": "The guest is on a site of B, 0.4 Å from its centre. Empty or shared site: B (2.8 Å from the guest). An atom of B (2.2 Å from the guest) lies off the sites, 1.52 Å from an atom of B. An atom of B (3.2 Å from the guest) lies off the sites, 1.52 Å from an atom of B."}}, "hops": [{"from": "A", "to": "B", "in which": "an atom of B moves 1.09 Å and an atom of B moves 1.09 Å", "top, eV": 0.74}, {"from": "B", "to": "C", "in which": "an atom of B moves 1.47 Å and the guest moves 1.25 Å", "top, eV": 2.9}, {"from": "C", "to": "D", "in which": "the guest moves 0.92 Å", "top, eV": 2.16}, {"from": "D", "to": "C", "in which": "the guest moves 0.92 Å", "top, eV": 2.16}, {"from": "C", "to": "B", "in which": "an atom of B moves 1.47 Å and the guest moves 1.25 Å", "top, eV": 2.9}, {"from": "B", "to": "A", "in which": "an atom of B moves 1.09 Å and an atom of B moves 1.09 Å", "top, eV": 0.74}, {"from": "A", "to": "E", "in which": "an atom of B moves 2.37 Å", "top, eV": 0.87}, {"from": "E", "to": "A", "in which": "an atom of B moves 0.93 Å, an atom of B moves 0.89 Å and an atom of B moves 0.78 Å", "top, eV": 0.79}]}, "run_times": ["r²SCAN relaxation of the perfect supercell, in our DFT code (192 atoms): 78 s on 16 vCPUs (AMD EPYC).", "r²SCAN single points at the full cutoff, on the fine mesh with a search for lower electronic states, and on the coarse mesh, in our DFT code (192 atoms): 702 s on 16 vCPUs (AMD EPYC).", "single points in PBEsol, RPBE, optB86b-vdW, in our DFT code (192 atoms): 159 s on 8 vCPUs (AMD EPYC).", "relaxations of a reference crystal or molecule in each functional, in our DFT code, 8 runs (2 to 36 atoms): 7 to 37 s each on 8 vCPUs (AMD EPYC).", "a search for forms and paths with the learned potential PET-OMat-S 1.0, which only proposes structures (193 atoms): 2,912 s on 8 vCPUs (AMD EPYC).", "a stretch of the search for the lowest path, which is many r²SCAN relaxations and elastic bands, in our DFT code (193 atoms): 845 s on one H100.", "r²SCAN single points at the full cutoff, on the fine mesh with a search for lower electronic states, and on the coarse mesh, in our DFT code, 5 runs (193 atoms): 34 to 51 s each on one H100.", "single points in PBEsol, RPBE, optB86b-vdW, in our DFT code (193 atoms): 38 s on one H100."]}